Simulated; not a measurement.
{"formula": "Hg2SeAt", "space_group": "C2", "property": "relaxed structure and formation energy", "method": {"name": "r²SCAN+rVV10", "program": "our DFT code", "known_error": "On layered crystals in our tests, it missed measured formation enthalpies by 0.08 eV per atom and volumes by 1.9% on average."}, "notes": ["A learned potential took the relaxation's first steps, and DFT finished it. No distortion of lower symmetry was looked for, except any that an order of spins or orbitals brings, so the crystal may be unstable against one.", "The values with spin–orbit coupling rest on a further run, with no atom moved. All the others leave it out. In our tests on six compounds, our DFT code and VASP differed by 0.01 eV per atom on average in the coupling's effect on the formation energy.", "The hull is built from a list of measured and predicted phases of these elements, in the same method. Most of those were relaxed by a learned potential and then loosely by DFT, which in a few left the potential's cell as it was.", "A label such as Hg1 counts that element's sites, in the structure's order.", "Our list of phases has no other structure of this formula, so none was compared.", "Nearly all the compounds of At from which the hull is built are copies of like elements' compounds, so a missing competing phase is likelier than usual.", "Spin–orbit coupling, left out unless a result names it, is strong in At. In our r²SCAN tests it raised four astatides' formation energies by 0.2 eV per At atom, lowered KAtF₄'s by as much, and narrowed the astatides' gaps by up to 0.9 eV.", "Astatine has no stable isotope, so this crystal is radioactive.", "Its two gaps alone don't show whether spin–orbit coupling has inverted the bands.", "The gap in r²SCAN+rVV10 is typically 20 to 30% too narrow, by our tests.", "With spin–orbit coupling a gap in r²SCAN+rVV10 is usually too narrow, unless the bands are inverted, so it needn't be nearer the real one than the gap without."], "caution": "Some of these results are doubtful; see the notes after them.", "structure": {"cell": {"a": 11.252, "b": 8.537, "c": 7.104, "beta": 127.12}, "sites": [["Hg", "2a", 0, 0, 0], ["Hg", "2b", 0, 0.1937, 0.5], ["Hg", "4c", 0.1272, 0.5415, 0.033], ["Se", "4c", 0.1641, 0.1972, 0.94], ["At", "4c", 0.1764, 0.836, 0.4461]], "relaxed_in": "r²SCAN+rVV10", "before_relaxation": {"source": "a guess, made by putting other elements into another crystal's structure, with its cell estimated from like compounds, by learned potentials and a fit to DFT's volumes", "space_group": "C2", "cell": {"a": 11.389, "b": 8.798, "c": 7.143, "beta": 126.38}, "sites": [["Hg", "2a", 0, 0, 0], ["Hg", "2b", 0, 0.1565, 0.5], ["Hg", "4c", 0.1352, 0.4698, 0.0623], ["Se", "4c", 0.1738, 0.1538, 0.9334], ["At", "4c", 0.1716, 0.8086, 0.4269]]}}, "values": {"formation_energy_eV_per_atom": -0.187, "energy_above_hull_meV_per_atom": 30, "band_gap_eV": 1.22, "gap_is_direct": false, "least_direct_gap_eV": 1.3, "density_g_per_cm3": 8.42, "volume_Å3_per_atom": 34.01, "magnetic_order": "none", "formation_energy_with_spin_orbit_eV_per_atom": -0.166, "band_gap_with_spin_orbit_eV": 0.91, "least_direct_gap_with_spin_orbit_eV": 0.97, "dimensions_of_bonding": 2, "is_polar": true, "nearest_neighbours_Å": {"Hg–Se": 2.49, "Hg–At": 2.89}, "neighbours": {"Hg1": "2 Se at 2.72 Å and 2 At at 2.89 Å [HgSe₂At₂ tetrahedron, angles 102 to 122°]", "Hg2": "2 Se at 2.49 Å (179° apart) and 2 At at 3.63 Å [HgSe₂At₂, with angles of 86, 94, 141 and 179°; 2 more At at 3.79 Å]", "Hg3": "2 Se at 2.60 and 3.10 Å, 1 Hg at 2.61 Å and 2 At at 3.43 and 3.64 Å [HgSe₂At₂, all to one side, with angles of 70 to 148°; 1 more At at 3.94 Å]", "Se": "4 Hg (3 at 2.49 to 2.72 and 1 at 3.10 Å)", "At": "4 Hg (1 at 2.89 and 3 at 3.43 to 3.64 Å)"}, "lowest_mixture_of_other_formulas": [{"formula": "Hg3Se2At2", "space_group": "Imma", "share_of_atoms": 0.875, "formation_energy_eV_per_atom": -0.247, "structure_is_by_analogy": true}, {"formula": "Hg", "share_of_atoms": 0.125}], "energy_above_that_mixture_meV_per_atom": 30}, "notes_on_the_results": {"notes": ["The crystal's relaxation moved far from the starting structure.", "The strongest bonds, judged by their lengths, form layers, and the shortest contact between those is Hg–Se at 3.10 Å.", "The formation energy is relative to solid Hg, trigonal Se and solid At₂ (a calculated form, as the solid has never been made).", "No moments survive from a start with parallel spins.", "The band gap is indirect, from the zone-boundary point k = (1, 0, 0) to a point near k = (0.8, 0, −0.72). At their nearest, the two edges' k-points lie 0.25 Å⁻¹ apart. The least direct gap lies at a point near k = (0.83, 0, −0.78). Here k is in the reciprocal axes of the conventional cell."]}, "run_times": {"relaxation_and_ground_state": ["The learned potential PET-MAD, first guess at the structure, which DFT may not use (8 atoms): 11 s on 4 vCPUs (AMD EPYC).", "Our DFT code, r²SCAN+rVV10 single point, 2 runs (8 atoms): 41 s (24 k-points) and 2.8 min (36 k-points, spin-polarised) on 4 vCPUs (Intel Xeon).", "Our DFT code, r²SCAN+rVV10 relaxation, 2 runs (8 atoms): 2.8 min (150 k-points, 7 steps) and 5.2 min (60 k-points, 27 steps) on 16 vCPUs (Intel Xeon).", "Our DFT code, r²SCAN+rVV10 single point with band energies (8 atoms, 32 k-points, bands at 77 k-points): 25 s on 16 vCPUs (Intel Xeon).", "Our DFT code, r²SCAN+rVV10 single point with band energies, 2 runs (8 atoms, 32 k-points): 59 s (bands at 33 k-points) and 59 s (bands at 34 k-points) on 4 vCPUs (Intel Xeon).", "Our DFT code, r²SCAN+rVV10+SOC single point with band energies, 2 runs (8 atoms, 24 k-points): 68 s (bands at 14 k-points) and 14 min (with a search for the band edges over many further k-points) on 16 vCPUs (Intel Xeon).", "Together these used 6.6 vCPU-hours."]}}